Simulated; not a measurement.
{"series": "Slip in WC-type MoC", "what_changes": "the fault or slip", "about": "These values are gathered from the members' own records, and the series may have further members that aren't given here. A pair of members is compared in the methods that have both. The methods disagree on it if two put it in opposite orders, each by more than any stated margin, and it's otherwise too close to tell if one is within that margin. Signs are counted likewise. A percentage is null where the mean size is within the margin. Agreement between methods doesn't show that they're right.", "quantities": [{"quantity": "the highest energy on the straight path, in mJ/m²", "methods_and_checks": ["r²SCAN relaxed a member in the DFT code, with plane waves and PAW, and any other functional is a single point on that structure, scaled to its own volume but for HSE06 and TASK. The energy of slip hasn't been checked against measurements."], "members": [{"member": "slip by 1/3[1 1 -2 0] on (0 0 0 1)", "r2SCAN": 3768.0, "PBEsol": 3924.0, "RPBE": 3488.0, "LDA": 4047.0}, {"member": "slip by 1/3[2 -1 -1 0] on (0 1 -1 0)", "r2SCAN": 4202.0, "PBEsol": 4135.0, "RPBE": 3879.0, "LDA": 4241.0}, {"member": "slip by 1/3[2 -1 -1 0] on (0 1 -1 1)", "r2SCAN": 3008.0, "PBEsol": 3072.0, "RPBE": 2769.0, "LDA": 3163.0}, {"member": "slip by [0 0 0 1] on (0 1 -1 0)", "r2SCAN": 2397.0, "PBEsol": 2494.0, "RPBE": 2198.0, "LDA": 2557.0}], "agreement": {"margin": 5.0, "all methods": {"on_each_member's_sign": {"agree": 4, "disagree": 0}, "on_each_pair's_order": {"agree": 6, "disagree": 0}}, "PBEsol against r2SCAN": {"on_each_member's_sign": {"agree": 4, "disagree": 0}, "on_each_pair's_order": {"agree": 6, "disagree": 0}, "mean_difference": 62.5, "mean_absolute_difference_as_percent_of_the_mean_size": 2.9, "mean_absolute_difference_in_changes_between_members_as_percent_of_their_mean_size": 11.4}, "RPBE against r2SCAN": {"on_each_member's_sign": {"agree": 4, "disagree": 0}, "on_each_pair's_order": {"agree": 6, "disagree": 0}, "mean_difference": -260.0, "mean_absolute_difference_as_percent_of_the_mean_size": 7.8, "mean_absolute_difference_in_changes_between_members_as_percent_of_their_mean_size": 6.7}, "LDA against r2SCAN": {"on_each_member's_sign": {"agree": 4, "disagree": 0}, "on_each_pair's_order": {"agree": 6, "disagree": 0}, "mean_difference": 158.0, "mean_absolute_difference_as_percent_of_the_mean_size": 4.7, "mean_absolute_difference_in_changes_between_members_as_percent_of_their_mean_size": 11.7}}}, {"quantity": "the highest energy on the path that relaxes sideways, in mJ/m²", "methods_and_checks": ["r²SCAN relaxed a member in the DFT code, with plane waves and PAW, and any other functional is a single point on that structure, scaled to its own volume but for HSE06 and TASK. The energy of slip hasn't been checked against measurements."], "members": [{"member": "slip by 1/3[1 1 -2 0] on (0 0 0 1)", "r2SCAN": 2231.0, "PBEsol": 2231.0, "RPBE": 2034.0, "LDA": 2294.0}, {"member": "slip by 1/3[2 -1 -1 0] on (0 1 -1 1)", "r2SCAN": 2362.0, "PBEsol": 2424.0, "RPBE": 2166.0, "LDA": 2508.0}], "agreement": {"margin": 5.0, "all methods": {"on_each_member's_sign": {"agree": 2, "disagree": 0}, "on_each_pair's_order": {"agree": 1, "disagree": 0}}, "PBEsol against r2SCAN": {"on_each_member's_sign": {"agree": 2, "disagree": 0}, "on_each_pair's_order": {"agree": 1, "disagree": 0}, "mean_difference": 31.0, "mean_absolute_difference_as_percent_of_the_mean_size": 1.3, "mean_absolute_difference_in_changes_between_members_as_percent_of_their_mean_size": 47.3}, "RPBE against r2SCAN": {"on_each_member's_sign": {"agree": 2, "disagree": 0}, "on_each_pair's_order": {"agree": 1, "disagree": 0}, "mean_difference": -196.0, "mean_absolute_difference_as_percent_of_the_mean_size": 8.6, "mean_absolute_difference_in_changes_between_members_as_percent_of_their_mean_size": 0.8}, "LDA against r2SCAN": {"on_each_member's_sign": {"agree": 2, "disagree": 0}, "on_each_pair's_order": {"agree": 1, "disagree": 0}, "mean_difference": 104.0, "mean_absolute_difference_as_percent_of_the_mean_size": 4.6, "mean_absolute_difference_in_changes_between_members_as_percent_of_their_mean_size": 63.4}}}]}